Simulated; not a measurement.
{"formula": "CaAl4S7", "space_group": "Pmn2_1", "property": "orbital make-up of the electronic states", "method": {"name": "r²SCAN, with Löwdin's projections of the states", "program": "our DFT code", "known_error": "In our tests on 61 crystals, our DFT code and VASP agreed within 0.05 eV on a centre and 1 point on a share nine times in ten, but another choice of orbitals often changes a share by 10 to 60% of itself, and typically moves a centre by 0.1 eV, or by 0.3 for an early metal's d and 0.7 for a metal's p."}, "notes": ["Our DFT code projects the states on free atoms' orbitals, made orthogonal by Löwdin's method, and our own script averages over energy, so counts and shares are approximate.", "A shell's centre is the mean energy of the middle 80% of its filled states, over all its element's atoms, and its marks are the means around their 10% and 90% points. Its count includes its share of the bonds, so a formally empty shell has one too.", "Energies are from the valence-band top, and states are counted down to −17 eV. A shell may have gaps between its marks, so its centre is a mean and needn't be a level. Weight in a distant band can pull a mark far out, and the centre too.", "The shares of the highest filled and the lowest empty state are means over any states that are degenerate with them. Those within 0.3 eV can differ, since a flatter band nearby can outweigh that state.", "The empty d shell of Ca is projected on for the shares, and not for the counts.", "The d shell of Ca is wide enough to take in part of the neighbours' states, so its weight in the filled states can be too high.", "The remaining notes are on the crystal's structure and ground state.", "The gap in r²SCAN is typically 20 to 30% too narrow, by our tests."], "caution": "Some of these results are doubtful; see the notes after them.", "structure": {"cell": {"a": 15.141, "b": 6.278, "c": 5.874}, "sites": [["Ca", "2a", 0, 0.0209, 0], ["Al", "4b", 0.1206, 0.6591, 0.4576], ["Al", "4b", 0.2449, 0.179, 0.4715], ["S", "2a", 0, 0.8483, 0.5534], ["S", "4b", 0.1178, 0.3222, 0.5705], ["S", "4b", 0.1235, 0.6953, 0.0758], ["S", "4b", 0.2535, 0.1712, 0.0809]], "relaxed_in": "r²SCAN", "starting_structure": "a guess, made by putting other elements into a known structure and scaling its cell"}, "values": {"filled_shells": {"Al 3p": {"electrons_per_atom": 1.6, "centre_eV": null, "lower_mark_eV": null, "upper_mark_eV": -1.6}, "S 3p": {"electrons_per_atom": 4.9, "centre_eV": -2.03, "lower_mark_eV": -4.6, "upper_mark_eV": -0.4}}, "shares_within_0.3_eV_of_the_valence_band_top_percent": {"S 3p": 93, "Al 3p": 3, "Ca 3d": 1, "the rest": 3}, "shares_within_0.3_eV_of_the_conduction_band_bottom_percent": {"Ca 3d": 31, "Al 3p": 21, "S 3p": 8, "the rest": 40}, "shares_of_the_highest_filled_state_percent": {"S 3p": 94, "Al 3p": 3, "the rest": 3}, "shares_of_the_lowest_empty_state_percent": {"Ca 3d": 27, "S 3p": 8, "Al 3p": 8, "the rest": 57}}, "ground_state": {"method": "r²SCAN", "program": "our DFT code", "energy_above_hull_meV_per_atom": 67, "magnetic_order": "none"}, "notes_on_the_results": {"notes": ["Part of Al 3p lies far down, among the s bands, which pull its lower mark down to −12.5 eV, and can pull its centre too, which comes out at −6.05 eV, so neither is given as a value.", "The rest of the states lies in shells that aren't named, such as most elements' outer s, or in no orbital, as between the atoms. At the conduction-band bottom it is so large that the named shells are a poor description. Most metals' empty p shells aren't projected on, so their neighbours' counts and shares take in part of that weight.", "The remaining notes are on the crystal's structure and ground state.", "The crystal's relaxation moved far from the starting structure.", "Another structure of this formula, one built by analogy with a form of BaAl₄S₇, in space group Pmn2_1 too but with its atoms arranged differently, lies 15 meV per atom below the crystal."]}, "run_times": {"this_property": ["Our DFT code, r²SCAN single point with density of states, 2 runs (24 atoms, 60 k-points, 360-point k-mesh for the density of states): 2.8 to 3.0 min each on 16 vCPUs (Intel Xeon).", "Of these, the runs added for the analysis of the shells (methods run: r²SCAN) used 45 vCPU-minutes.", "Of these, the runs added for the analysis of the band edges (methods run: r²SCAN) used 47 vCPU-minutes.", "A calculation may also rest on runs that weren't added for it."]}}